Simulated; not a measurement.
{"formula": "Rb3In(OH)6", "space_group": "R-3c", "property": "effective masses", "method": {"name": "r²SCAN without spin–orbit coupling or phonons, as the bare bands' conductivity masses, averaged over each edge's carriers at 300 K", "program": "The DFT code and BoltzTraP2 26.3.1", "known_error": "We have no test on bands as narrow as its holes', whose masses depend strongly on the functional, and whose real carriers often hop as small polarons, while in our tests the electrons' masses of 12 semiconductors were 8% off HSE06's."}, "notes": ["A carrier's mass is the harmonic mean over directions.", "The distance to the next band is the least at one k-point, among the states within 0.1 eV of the edge.", "Coordinates of k are in the reciprocal axes of the conventional cell.", "The remaining notes are on the crystal's structure and ground state.", "The gap in r²SCAN is typically 20 to 30% too narrow, by our tests."], "structure": {"cell": {"a": 11.394, "c": 11.565}, "sites": [["Rb", "18e", 0.3784, 0, 0.25], ["In", "6b", 0, 0, 0], ["O", "36f", 0.0136, 0.1627, 0.3896], ["H", "36f", 0.0557, 0.1559, 0.3197]], "relaxed_in": "r²SCAN", "starting_structure": "a guess, made by putting other elements into another crystal's structure, and relaxing or resizing it with learned potentials"}, "values": {"electron_mass_mₑ": 0.47, "electron_masses_by_direction_mₑ": {"in the ab plane": 0.49, "along c": 0.44}, "electron_density_of_states_mass_mₑ": 0.47, "effective_density_of_conduction_states_at_300_K_per_cm3": 8e+18, "conduction_bottom_at": "Γ", "distance_to_the_next_conduction_band_eV": 1.72, "hole_mass_mₑ": 7.1, "hole_masses_by_direction_mₑ": {"in the ab plane": 11, "along c": 4.0}, "hole_density_of_states_mass_mₑ": 11, "effective_density_of_valence_states_at_300_K_per_cm3": 9.5e+20, "valence_top_at": "zone-boundary point k = (0.5, 0.5, 0)", "distance_to_the_next_valence_band_eV": 0.0}, "ground_state": {"method": "r²SCAN", "program": "dft", "energy_above_hull_meV_per_atom": 0, "magnetic_order": "none"}, "run_times": {"this_property": ["r²SCAN single point with band energies, 5 runs (32 atoms, 3×3×3 k-mesh): from 6 s (bands at 23 k-points) to 20 s (bands at 320 k-points) on 16 vCPUs, summing to 78 s.", "BoltzTraP2, band interpolation and Boltzmann transport (32 atoms, 11 bands, 196 irreducible k-points): 4 s on 4 vCPUs (AMD EPYC).", "Together these used 21 vCPU-minutes."]}}